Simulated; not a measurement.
{"property": "segregation of a dopant, solute or vacancy to a planar fault", "host": "InSb", "host_structure": "zinc-blende", "fault": "intrinsic stacking fault on (1 1 1)", "guest": "Al on a site of In, neutral", "series": ["Guests on sites of In at the intrinsic stacking fault on (1 1 1) in zinc-blende InSb"], "definition": "A segregation energy is that of the cell with the guest at a site, less that with it at the reference, 8.1 Å from the fault's middle. A negative one means that the fault binds the guest. The record is for this charge alone, which needn't be the stable one.", "method": "r²SCAN in VASP 6.6.1, with plane waves and PAW, in a fixed periodic cell of 120 sites, in which the faults lie 19 Å apart and the guest 16.1 Å from its images. The learned potential PET-MAD, which knows no charge, relaxed 20 starts, with the guest or its neighbours pushed off each site. r²SCAN relaxed every atom, from each ideal site, shaken and without symmetry. It took the PAW files Sb_GW, In and Al, and our own optimiser moved the atoms. Any Bader charges are critic2's, on VASP's grid, and any moments are within the PAW spheres. The plane waves had a cutoff of 350 eV, with Gaussian smearing of 0.01 eV, and energies are taken to zero width. The k-mesh was 2×2×1, shifted off Γ. Each final structure was run with and without spin, unless it had closed shells and a gap of over 0.4 eV, and the lower state kept. HSE06 and PBEsol repeated the main sites as single points on r²SCAN's structures, at 350 and 350 eV. The structures were scaled by 0.996 for PBEsol, which brings the pure host to that functional's own volume. HSE06 began from r²SCAN's spin, at the one k-point (¼, ¼, ¼) and with a coarser grid for the orbitals, and its energies add r²SCAN's change from those to its own mesh and grid. There is no spin–orbit coupling, and no vibration or temperature. Neighbours are listed out to 3.47 Å, or to 1.22 times the nearest one's distance if that is more. The clean fault's and the perfect crystal's values are from smaller cells, with their own meshes and cutoffs.", "known_errors": "No segregation energy has been checked against a measurement. Wider or longer cells moved ten guests' energies by 0.003 eV (3%) on average, and at most by 0.019. A search with about three times the starts, and harder shakes, changed one of 32 cases drawn at random by over 0.01 eV: an interstitial H, by 0.08. None of those guests had a lone pair. Any checks and tests that are quoted were made in another program, our DFT code, on like cells. On 33 cases in semiconductors, the two programs' segregation energies differed on average by 0.005 eV (2%) in r²SCAN and 0.004 (2%) in HSE06, and at most by 0.04 of 1.5 eV.", "segregation_energy_on_the_site_nearest_the_fault's_middle_eV": {"r2SCAN": 0.014, "HSE06": 0.012, "PBEsol": 0.01}, "agreement": "A method is within 0.01 of zero, so the sign is unsure. They span 0.004, or 33% of their mean size.", "lowest_site_near_the_fault": {"height_ang": 4.28, "segregation_energy_eV": {"r2SCAN": 0.003, "HSE06": 0.002, "PBEsol": 0.001}}, "sites": [{"height_ang": 0.48, "segregation_energy_eV": {"r2SCAN": 0.014, "HSE06": 0.012, "PBEsol": 0.01}, "r2SCAN": {"without_the_guest": {"stacking": "hexagonal", "neighbours_ang": "3 Sb at 2.844, 1 Sb at 2.854"}, "neighbours_ang": "3 Sb at 2.707, 1 Sb at 2.722", "move_off_the_site_ang": 0.01, "bader_charge_e": 1.7, "gap_on_a_mesh_that_misses_the_band_edges_eV": 1.23}}, {"height_ang": -3.33, "segregation_energy_eV": {"r2SCAN": 0.016, "HSE06": 0.014, "PBEsol": 0.014}, "r2SCAN": {"without_the_guest": {"stacking": "hexagonal", "neighbours_ang": "3 Sb at 2.843, 1 Sb at 2.855"}, "neighbours_ang": "3 Sb at 2.708, 1 Sb at 2.722", "move_off_the_site_ang": 0.0, "bader_charge_e": 1.7, "gap_on_a_mesh_that_misses_the_band_edges_eV": 1.23}}, {"height_ang": 4.28, "segregation_energy_eV": {"r2SCAN": 0.003, "HSE06": 0.002, "PBEsol": 0.001}, "r2SCAN": {"without_the_guest": {"stacking": "cubic", "neighbours_ang": "4 Sb at 2.843"}, "neighbours_ang": "4 Sb at 2.708", "move_off_the_site_ang": 0.01, "bader_charge_e": 1.7, "gap_on_a_mesh_that_misses_the_band_edges_eV": 1.24}}, {"height_ang": -7.12, "segregation_energy_eV": {"r2SCAN": 0.006}, "r2SCAN": {"without_the_guest": {"stacking": "cubic", "neighbours_ang": "4 Sb at 2.842"}, "neighbours_ang": "4 Sb at 2.708", "move_off_the_site_ang": 0.0, "bader_charge_e": 1.7, "gap_on_a_mesh_that_misses_the_band_edges_eV": 1.24}}, {"height_ang": 8.07, "role": "the reference", "stands_at_eV": 0.0, "r2SCAN": {"without_the_guest": {"stacking": "cubic", "neighbours_ang": "4 Sb at 2.842"}, "neighbours_ang": "4 Sb at 2.707", "move_off_the_site_ang": 0.0, "bader_charge_e": 1.7, "gap_on_a_mesh_that_misses_the_band_edges_eV": 1.24}}], "change_in_the_fault's_energy_for_each_percent_of_those_sites_mJ_per_m2": {"about": "It's an estimate for dilute guests spread at random, with no segregation. One part sums the energies on the 3 atomic planes of In nearest the fault, and is uncertain by about 0.2, from the reference alone. The other is from the clean fault's energies in our DFT code under biaxial strains of ±2%, as each per cent changes the lattice by −0.065%, taken as alike along all axes.", "r2SCAN": 0.1, "its_parts": {"from_the_sites": 0.3, "from_the_lattice": -0.2}}, "relaxation_volume_at_the_reference_from_the_cell's_pressure_r2SCAN_ang3": -13.8, "clean_fault_r2SCAN": {"energy_mJ_per_m2": 34.8, "expansion_along_the_normal_ang": 0.02, "volume_for_each_site_ang3": 35.42}, "perfect_crystal_r2SCAN": {"space_group": "F-43m (216)", "unstrained_cell_to_which_the_indices_refer": {"a_ang": 6.566, "b_ang": 6.566, "c_ang": 6.566, "alpha": 90.0, "beta": 90.0, "gamma": 90.0}, "bulk_modulus_at_fixed_shape_and_sites_GPa": 43, "unstrained_gap_on_its_own_denser_mesh_eV": 0.0}, "structures_r2SCAN": {"about": "The atoms are those nearest the guest, in Å from it, with z along the fault's normal.", "cell_ang": [[13.928, -8.041, 0.0], [0.0, 16.083, 0.0], [0.0, 0.0, 18.974]], "at_a_height_of_0.48_ang": ["Al 0.000 0.000 0.000", "Sb -2.211 -1.275 -0.901", "Sb 2.211 -1.276 -0.902", "Sb -0.001 2.553 -0.901", "Sb 0.000 0.002 2.722", "In -2.298 -3.988 0.007", "In 2.305 3.984 0.006", "In 4.603 0.005 0.005", "In 2.297 -3.989 0.006", "In -4.605 0.006 0.006", "In -2.307 3.986 0.006", "In -2.301 -1.326 -3.767", "In -0.001 2.657 -3.767", "In 2.301 -1.327 -3.767", "In 2.300 -1.327 3.773", "In -2.300 -1.325 3.775", "In -0.001 2.658 3.774", "Sb 0.000 0.001 -4.770"], "at_the_reference": ["Al 0.000 0.000 0.000", "Sb -0.003 0.000 2.706", "Sb 2.212 1.279 -0.895", "Sb -0.001 -2.555 -0.895", "Sb -2.213 1.278 -0.894", "In -0.001 -2.656 -3.750", "In 2.300 1.330 -3.750", "In -2.301 1.329 -3.750", "In 2.299 -1.328 3.753", "In -2.303 -1.328 3.753", "In -0.002 2.657 3.753", "In 4.603 -0.001 0.003", "In 2.303 -3.988 0.003", "In 2.300 3.990 0.003", "In -2.305 -3.987 0.002", "In -4.606 -0.001 0.002", "In -2.303 3.990 0.003"]}, "run_times": ["r²SCAN relaxation of the perfect crystal, in VASP (2 atoms): 174 s on 16 vCPUs (AMD EPYC).", "r²SCAN relaxation of a fault, with single points of it and of the perfect crystal, in VASP (10 atoms): 151 s on 32 vCPUs (Intel Xeon).", "a search of a guest's sites and forms on the learned potential PET-MAD (120 atoms): 83 s on 16 vCPUs (AMD EPYC).", "r²SCAN runs of the wide cell without a guest, in VASP, 2 runs (120 atoms): 565 to 1,441 s each on 32 vCPUs (AMD EPYC).", "r²SCAN relaxation and single point of a guest at one site, in VASP, 5 runs (120 atoms): 998 to 1,241 s each on 32 vCPUs (AMD EPYC, Intel Xeon).", "HSE06 single points on r²SCAN's structures, in VASP, 4 runs (120 atoms): 894 to 1,640 s each on 32 vCPUs (AMD EPYC).", "PBEsol search for the perfect crystal's volume, in VASP (2 atoms): 21 s on 16 vCPUs (Intel Xeon).", "PBEsol single points on r²SCAN's structures, in VASP, 4 runs (120 atoms): 98 to 238 s each on 32 vCPUs (AMD EPYC)."]}